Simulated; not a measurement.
{"formula": "Sr2Ca3As4", "space_group": "P2_1/c", "property": "lattice thermal conductivity", "of": {"temperature_K": 300}, "method": {"name": "the phonons' Boltzmann equation with three-phonon, four-phonon and isotope scattering, and wave-like tunnelling between branches, on forces from r²SCAN+rVV10", "program": "The DFT code, phono3py 4.13 and FourPhonon 1.3, with our own scripts for the force constants", "known_error": "In our test of r²SCAN near 300 K on 44 crystals that are bonded in three dimensions, it lay typically 13% above single crystals' measured values and 50% above polycrystals', and one in ten was off by a factor of 2."}, "notes": ["Sr and Ca are ordered here on sites with like surroundings, over which a real sample may mix them at random. The conductivity is the ordered model's. Scattering by disorder is left out, so the disordered alloy's may be several times lower, above all where it mixes unlike masses.", "The conductivity is a mean over directions, for the perfect lattice as it is at 0 K, whether or not that survives to this temperature.", "The force constants were fitted to the forces in 78 randomly displaced supercells, with Born charges found by perturbation theory with r²SCAN.", "The strongest bonds set the cubic forces' share, which says little of a loosely held atom.", "The carriers' medians are weighted by the heat that each mode carries, and that of the free path needn't be the product of the other two. These medians follow whichever modes still carry the heat, so more scattering can raise them.", "Branches are counted from the lowest at each wavevector.", "The phonons' mesh has 441 wavevectors, and a listed mode's share of the heat is that of all its equivalent wavevectors together. The modes nearest Γ also stand for the longer waves that the mesh misses, so their shares, and those of the lowest frequencies, depend on the mesh.", "Tunnelling between branches is in the conductivity, and is left out of the shares of the heat and of the medians.", "An element's sites are numbered in the order in which the structure lists them.", "Wavevectors q are in the reciprocal axes of the conventional cell."], "caution": "The crystal's structure or ground state is in some doubt; see the notes after the results.", "values": {"conductivity_W_per_m_K": 1.6, "conductivity_by_axis_W_per_m_K": {"a": 1.5, "b": 1.6, "c": 1.6}, "principal_conductivities_W_per_m_K": [1.4, 1.6, 1.8], "isotopically_pure_conductivity_W_per_m_K": 1.6, "conductivity_in_100_nm_grains_W_per_m_K": 1.3, "conductivity_by_axis_within_one_100_nm_grain_W_per_m_K": {"a": 1.2, "b": 1.2, "c": 1.3}, "frequency_below_which_heat_is_carried_in_100_nm_grains_cm-1": {"50%": 51, "90%": 133}, "percent_of_heat_by_the_lowest_three_branches_in_100_nm_grains": 62, "lattice_thermal_diffusivity_mm2_per_s": 1.1, "isochoric_heat_capacity_MJ_per_m3_K": 1.5, "heat_carriers": {"median_free_path_nm": 21, "median_speed_km_per_s": 2.4, "median_lifetime_ps": 7.8, "percent_of_heat_capacity_that_carries_half_the_heat": 0.8}, "frequency_below_which_heat_is_carried_cm-1": {"50%": 43, "90%": 117}, "percent_of_heat_by_frequency_cm-1": {"0 to 40": 44, "40 to 60": 25, "60 to 80": 11, "80 to 100": 6, "100 to 120": 5, "120 to 140": 4, "140 to 160": 2, "over 160": 3}, "percent_of_heat_by_branch": {"1": 20, "2": 26, "3": 25, "4": 4, "5": 2, "6": 3, "7 to 54": 21}, "modes_that_carry_the_most_heat": [{"branch": 3, "at": "q = (0, 0, 1/9)", "equivalent_wavevectors": 2, "frequency_cm-1": 25, "speed_km_per_s": 4.8, "lifetime_ps": 35, "percent_of_heat": 3.5}, {"branch": 3, "at": "q = (0, 1/7, 1/9)", "equivalent_wavevectors": 4, "frequency_cm-1": 38, "speed_km_per_s": 4.6, "lifetime_ps": 14, "percent_of_heat": 2.7}, {"branch": 3, "at": "q = (0, 1/7, 0)", "equivalent_wavevectors": 2, "frequency_cm-1": 28, "speed_km_per_s": 4.6, "lifetime_ps": 22, "percent_of_heat": 2.5}, {"branch": 3, "at": "q = (1/7, 1/7, 0)", "equivalent_wavevectors": 4, "frequency_cm-1": 41, "speed_km_per_s": 4.5, "lifetime_ps": 13, "percent_of_heat": 2.3}, {"branch": 3, "at": "q = (1/7, 0, 0)", "equivalent_wavevectors": 2, "frequency_cm-1": 29, "speed_km_per_s": 4.6, "lifetime_ps": 17, "percent_of_heat": 1.8}, {"branch": 3, "at": "q = (1/7, 1/7, −1/9)", "equivalent_wavevectors": 4, "frequency_cm-1": 37, "speed_km_per_s": 3.9, "lifetime_ps": 13, "percent_of_heat": 1.7}, {"branch": 3, "at": "q = (1/7, 0, −1/9)", "equivalent_wavevectors": 2, "frequency_cm-1": 26, "speed_km_per_s": 3.9, "lifetime_ps": 22, "percent_of_heat": 1.7}, {"branch": 2, "at": "q = (0, 1/7, 1/9)", "equivalent_wavevectors": 4, "frequency_cm-1": 22, "speed_km_per_s": 2.8, "lifetime_ps": 25, "percent_of_heat": 1.6}], "heat_capacity_weighted_anharmonic_linewidth_percent_of_frequency": 1.8, "cubic_forces_at_classical_thermal_displacements_percent_of_harmonic": 18, "four_phonon_percent_of_heat_carrying_phonons_scattering": 11, "tunnelling_percent_of_conductivity": 12}, "structure": {"cell": {"a": 8.422, "b": 7.887, "c": 7.839, "beta": 113.66}, "sites": [["Sr", "4e", 0.3115, 0.1815, 0.451], ["Ca", "2a", 0, 0, 0], ["Ca", "4e", 0.2819, 0.6516, 0.2846], ["As", "4e", 0.0042, 0.1145, 0.6151], ["As", "4e", 0.3969, 0.5381, 0.6763]], "relaxed_in": "r²SCAN+rVV10", "starting_structure": "a guess, made by putting other elements into another crystal's structure, and relaxing or resizing it with learned potentials"}, "ground_state": {"method": "r²SCAN+rVV10", "program": "dft", "energy_above_hull_meV_per_atom": 0, "magnetic_order": "none"}, "notes_on_the_results": {"notes": ["The direction of the lowest principal value lies 18° from a.", "The conductivity would be 12% higher without four-phonon scattering, and unchanged in the relaxation-time approximation.", "Our own correction for the longest sound waves, which phono3py's mesh samples poorly, gives 12% of the conductivity.", "The grains' walls are taken to scatter every phonon. The conductivity in grains includes 0.19 W/(m K) of tunnelling, which was calculated again with the walls' scattering added to the modes' widths. The values by axis within one grain include tunnelling.", "Tunnelling isn't calculated again for the mean values without four-phonon scattering and with one isotope of each element, but is held at 0.19 W/(m K).", "By the fitted force constants, the lowest optical mode at Γ is 59 cm⁻¹, with 45% of its kinetic energy on Sr, 42% on As (24% on As2 and 18% on As1) and 13% on Ca (12% on Ca2); and the lowest mode of the waves that double the cell, at q = (1/2, 0, 0), is 36 cm⁻¹, with 52% of its kinetic energy on Sr, 37% on As (23% on As1 and 15% on As2) and 11% on Ca. Under 40 cm⁻¹ the fit can be off by tens of cm⁻¹, and can hide a weak instability. A mode can be low because its atoms are heavy, so these shares needn't show which atom is held most loosely.", "A separate calculation of its harmonic spectrum, by frozen waves, found no imaginary mode at its own wavevectors.", "The remaining notes are on the crystal's structure and ground state.", "At its size, the gap in r²SCAN+rVV10 is typically 20 to 40% too narrow, by our tests, and can be under half the real one."]}, "run_times": {"this_property": ["Drawing of randomly displaced supercells: 2 s on 4 vCPUs (AMD EPYC).", "r²SCAN+rVV10 single point, 82 runs: from 11 s (54 atoms, 4 k-points) to 1.8 min (90 atoms, 9 k-points) on 16 vCPUs (Intel Xeon), summing to 48 min.", "r²SCAN DFPT permittivity and Born charges with their ground state (18 atoms, 90 k-points, further k-points of its own for the field's response): 3.5 min on 16 vCPUs (Intel Xeon).", "phono3py and FourPhonon, phonon Boltzmann transport with three-phonon scattering and randomly sampled four-phonon processes, after a fit of force constants to given forces (18 atoms, 441 three-phonon q-points): 7.4 min on 16 vCPUs (AMD EPYC).", "Together these used 16 vCPU-hours."]}}